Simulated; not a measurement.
{"formula": "Sc3RhO", "space_group": "I4/mcm", "property": "orbital make-up of the electronic states", "method": {"name": "r²SCAN, with Löwdin's projections of the states", "program": "our DFT code", "known_error": "In our tests on 61 crystals, our DFT code and VASP agreed within 0.05 eV on a centre and 1 point on a share nine times in ten, but another choice of orbitals often changes a share by 10 to 60% of itself, and typically moves a centre by 0.1 eV, or by 0.3 for an early metal's d and 0.7 for a metal's p."}, "notes": ["Our DFT code projects the states on free atoms' orbitals, made orthogonal by Löwdin's method, and our own script averages over energy, so counts and shares are approximate.", "A shell's centre is the mean energy of the middle 80% of its filled states, over all its element's atoms, and its marks are the means around their 10% and 90% points. Its count includes its share of the bonds, so a formally empty shell has one too.", "What a shell has below the lowest energy that is counted, as in the 2s bands of N, O and F, is left out, so its count can be short.", "Energies are from the Fermi level, and states are counted down to −12 eV. A shell may have gaps between its marks, so its centre is a mean and needn't be a level. Weight in a distant band can pull a mark far out, and the centre too.", "Densities of states are of both spins, and are converged to about 5%, except beside narrow peaks and in dips. Those at the Fermi level are averaged over about 0.1 eV, so beside a steep edge they take in its tail.", "The rest of the states lies in shells that aren't named, such as most elements' outer s, or in no orbital, as between the atoms. Most metals' empty p shells aren't projected on, so their neighbours' counts and shares take in part of that weight.", "The d shell of Sc is wide enough to take in part of the neighbours' states, so its weight in the filled states and at the Fermi level can be too high."], "caution": "The crystal's structure or ground state is in some doubt; see the notes after the results.", "values": {"filled_shells": {"Sc 3d": {"electrons_per_atom": 1.8, "centre_eV": -2.05, "lower_mark_eV": -6.2, "upper_mark_eV": -0.2}, "Rh 4d": {"electrons_per_atom": 8.4, "centre_eV": -2.44, "lower_mark_eV": -2.9, "upper_mark_eV": -1.5}, "O 2p": {"electrons_per_atom": 5.0, "centre_eV": -6.81, "lower_mark_eV": -7.4, "upper_mark_eV": -6.0}}, "states_at_the_fermi_level_per_eV_per_atom": 0.74, "mean_states_per_eV_per_atom_in_ranges_from_the_fermi_level": {"−1.5 to 0 eV": 0.53, "−0.3 to 0 eV": 0.91, "0 to 0.3 eV": 0.85, "0 to 1.5 eV": 0.67}, "shares_at_the_fermi_level_percent": {"Sc 3d": 69, "Rh 4d": 11, "O 2p": 1, "the rest": 20}, "states_at_the_fermi_level_per_eV_per_atom_of_its_element": {"Sc 3d": 0.84, "Rh 4d": 0.41, "O 2p": 0.026}}, "structure": {"cell": {"a": 6.074, "c": 8.723}, "sites": [["Sc", "4a", 0, 0, 0.25], ["Sc", "8h", 0.1887, 0.6887, 0], ["Rh", "4b", 0, 0.5, 0.25], ["O", "4c", 0, 0, 0]], "relaxed_in": "r²SCAN", "starting_structure": "a guess, made by putting other elements into another crystal's structure, and relaxing or resizing it with learned potentials"}, "ground_state": {"method": "r²SCAN", "program": "our DFT code", "energy_above_hull_meV_per_atom": 26, "magnetic_order": "ferromagnetic"}, "notes_on_the_results": {"notes": ["Within 1.5 eV of the Fermi level the density of states, per eV and atom and averaged over about 0.1 eV, is highest (1.19) at the upper end of that range. Within 1.5 eV of the Fermi level it is lowest (0.26) at −1.40 eV.", "The remaining notes are on the crystal's structure and ground state.", "DFT often gives a metal weak moments that the real one lacks, so this one's may not be real."]}, "run_times": {"this_property": ["Our DFT code, r²SCAN single point with density of states (10 atoms, 8×8×8 k-mesh, 15×15×15 k-mesh for the density of states, spin-polarised): 45 s on 16 vCPUs (AMD EPYC)."]}}